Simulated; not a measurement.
{"step": "Si3H8* + F* → SiH3SiH2SiH2* + HF*", "face": "IrSi(011)", "method": "r²SCAN+rVV10 single points in two plane-wave PAW programs, our DFT code and VASP 6.6.1 (at 600 eV, mostly on its GW or hard potentials, with real-space projectors and from a rough start in RPBE), on a saddle and the minima on its two sides, as rev-vdW-DF2 made them from a learned potential's path. They share the slab of 96 atoms, the k-mesh and the smearing. Both values are without spin, so that they can be compared. rev-vdW-DF2 found no moment at the saddle, though r²SCAN may have a lower, magnetic state. The minima needn't be the lowest states of the reactants and products, and a star marks what is adsorbed. This tests the programs, and says nothing of the functional's own error.", "bonded": {"before": "H to 1 Ir; F to 1 Si", "top": "Si to 1 Si; F to 1 Si", "after": "Si to 1 Si; F to 1 Si"}, "top_above_the_minimum_before_it_eV": {"our DFT code": 1.667, "VASP": 1.666, "difference": "0.001 eV, 0.1% of their mean size"}, "top_above_the_minimum_after_it_eV": {"our DFT code": 0.707, "VASP": 0.714, "difference": "0.007 eV, 1.0% of their mean size"}, "run_times": ["r²SCAN+rVV10 single point on a slab in our DFT code, with a search for lower electronic states, 3 runs (108 atoms): 145 to 217 s each on 16 vCPUs (AMD EPYC, Intel Xeon)."]}